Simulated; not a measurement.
{"material": "P-62m CaAgP(0001) on P6₃/mmc Sc₂O₂S(0001)", "family": "junctions of semiconductors and insulators", "design": {"substrate": "Sc2O2S", "film": "CaAgP", "fit": 1}, "method": "One abrupt interface between two stoichiometric slabs in vacuum, at 0 K, with the film strained to the substrate. Indices are on the axes of each space group's standard setting. Each crystal was relaxed beforehand in r²SCAN+rVV10 in VASP. The learned potential PET-MAD ranked its faces and endings, and with D3 chose the arrangement, and but for magnetic metals and some other magnets set the film's thinning and inner displacements and each slab's far face, which DFT holds as they are. r²SCAN+rVV10 in our DFT code (PAW, 480 eV, dipole correction) relaxed up to 6 Å on each side of the interface, and the same atoms of each slab alone, for up to three pairs of endings. The values are those of the pair with the highest work of separation less the cost of its two cuts, which is the potential's less what the bare slabs gain in DFT. Band edges are those of the unstrained bulk crystals in HSE06, plus any spin–orbit shift from r²SCAN in VASP, lined up by the atoms' potentials in each slab's middle, and followed to the interface along any field there.", "check_against_measurements": {"summary": "The valence offsets were compared with published measurements on 103 pairs, whatever face was measured, and the conduction offsets on 40, many of them derived from measured gaps. They were 0.91 and 0.93 eV off (root mean square). Half of the valence offsets were within 0.38 eV, but 19 missed by over 1 eV, and the worst by 3.9 eV. Sorted afterwards, those with a face that is said to be made neutral by a partly filled plane, or with a warning of a field, did no better than predicting no change, and those with a gap of over 6 eV were about 1.2 eV off. The work and the dipole are unchecked. About a fifth of the library was added after this comparison: most of its magnets, ordered alloys and semimetals, every crystal of over 24 atoms, and those with Pr, Nd or a noble gas.", "properties": {"valence offset": {"bar": "missed, with a mean error in a change of 0.92 eV, against a bar of 0.35 and 1.76 for predicting no change", "least_change_taken_as_resolved": "0.95 eV"}, "conduction offset": {"bar": "missed, with a mean error in a change of 0.70 eV, against a bar of 0.35 and 1.42 for predicting no change", "least_change_taken_as_resolved": "0.95 eV"}}}, "warnings": ["Nothing tests how far the two crystals would react in time, or whether this interface could be grown. Other faces, endings or oxygen contents can give very different values."], "caution": "Some of these results are doubtful; see the notes after them.", "substrate": {"formula": "Sc2O2S", "space_group": "P6_3/mmc", "lattice_lengths_A": [3.527, 3.527, 12.538], "face": "(0001)", "cells_in_the_ending": 1, "outer_planes_before_relaxing": "O, Sc at 0.5 Å, S at 2.3 Å", "on_the_relaxed_bare_face": "each element's outermost atom lies at a depth of 0.0 Å for O, 0.6 Å for Sc and 2.4 Å for S", "hse06_gap_eV": 3.24, "r2scan_rvv10_gap_without_spin_orbit_coupling_eV": 2.39, "spin_orbit_coupling_included": false, "bare_ionisation_energy_eV": 6.02, "bare_electron_affinity_eV": 2.78}, "film": {"formula": "CaAgP", "space_group": "P-62m", "lattice_lengths_A": [7.004, 7.004, 4.173], "face": "(0001)", "cells_in_the_ending": 2, "outer_planes_before_relaxing": "Ca₃P, Ag₆P₄ at 2.1 Å", "on_the_relaxed_bare_face": "each element's outermost atom lies at a depth of 0.0 Å for P, 0.3 Å for Ca and 2.1 Å for Ag", "note": "The lattice lengths are the unstrained crystal's, and the bare levels the strained film's.", "hse06_gap_eV": 0.14, "r2scan_rvv10_gap_without_spin_orbit_coupling_eV": 0.08, "spin_orbit_coupling_included": true, "bare_ionisation_energy_eV": 2.28, "bare_electron_affinity_eV": 2.14}, "fit": "2 cells of CaAgP(0001) on 8 of Sc₂O₂S(0001), with [11-20] along [11-20], in 86.2 Å² and 228 atoms; the film is strained by +0.7% and +0.7% in the plane and −0.4% along its normal", "values": {"valence_offset_eV": 3.15, "conduction_offset_eV": 0.05, "work_of_separation_J_per_m2": 0.59, "shortest_distance_across_A": 2.38, "interface_dipole_eV": -0.59, "alignment": "between types I and II, as the two conduction edges are nearly level"}, "standard_errors": {"valence_offset_eV": 0.2, "conduction_offset_eV": 0.2, "interface_dipole_eV": 0.2}, "definitions": {"valence_offset_eV": "The film's valence edge less the substrate's.", "conduction_offset_eV": "The film's conduction edge less the substrate's.", "work_of_separation_J_per_m2": "The energy to part the interface into two relaxed slabs, with the film still strained.", "shortest_distance_across_A": "The shortest distance between an atom of the substrate and one of the film.", "interface_dipole_eV": "How far joining raises the film's levels against the substrate's, from where a common vacuum level puts them.", "standard_errors": "Rough allowances for tied endings, a field in a slab, charge in r²SCAN's bands or a semimetal's gap on the k-mesh. They aren't statistical, and leave out the method's own error."}, "search": ["the learned potential PET-MAD, with D3's dispersion, relaxed 32 placings, and has a work of separation of 0.84 J/m² for this one", "Sc₂O₂S ends, before relaxing and in one cell of its face, in O, Sc at 0.5 Å, S at 2.3 Å", "CaAgP(0001) is made neutral by a partly filled outer plane, and ends, before relaxing and in 2 cells of its face, in Ca₃P, Ag₆P₄ at 2.1 Å"], "other_endings": [], "bonding": "shortest distance across 2.38 Å (Ca–O, the film's atom first); contacts within 1.17 times their covalent radii and 0.7 Å of both atoms' shortest: Ca–O 4.6 per nm² at 2.38–2.83 Å, P–Sc 1.2 per nm² at 2.58 Å, Ca–Sc 1.2 per nm² at 3.22 Å", "structure": {"cell_A": [[7.055, 0.0, 0.0], [0.0, 12.219, 0.0], [0.0, 0.0, 57.6]], "symbols": "O Sc S Sc O O Sc S Sc O O Sc S Sc O O Sc S Sc O O Sc S Sc O O Sc S Sc O O Sc S Sc O O Sc S Sc O O Sc S Sc O O Sc S Sc O O Sc S Sc O O Sc S Sc O O Sc S Sc O O Sc S Sc O O Sc S Sc O O Sc S Sc O O Sc S Sc O O Sc S Sc O O Sc S Sc O O Sc S Sc O O Sc S Sc O O Sc S Sc O O Sc S Sc O O Sc S Sc O Ca Ca P Ca Ag Ag Ag P P Ag Ag Ag P P Ca Ca Ca P Ca Ca Ca P Ag Ag Ag P P Ag Ag Ag P P Ca Ca Ca P Ca Ca Ca P Ag Ag Ag P P Ag Ag Ag P P Ca Ca Ca P Ca Ca Ca P Ag Ag Ag P P Ag Ag Ag P P Ca Ca Ca P Ca Ca Ca P Ag Ag Ag P P Ag Ag Ag P P Ca Ca Ca P Ca Ca Ca P Ag Ag Ag P P Ag Ag Ag P P Ca Ca Ca P", "substrate_atoms": 120, "positions_from_the_learned_potential_A": [[7.05, 2.04, 6.64], [1.76, 1.02, 7.22], [7.05, 12.22, 9.0], [1.76, 1.02, 10.79], [7.05, 2.04, 11.31], [1.76, 1.02, 12.94], [-0.0, 2.04, 13.46], [0.0, 0.0, 15.25], [-0.0, 2.04, 17.04], [1.76, 1.02, 17.57], [7.05, 2.03, 19.22], [1.76, 1.02, 19.69], [7.04, 12.21, 21.56], [1.75, 1.03, 23.29], [7.05, 2.05, 23.9], [3.52, 2.04, 6.64], [5.29, 1.02, 7.22], [3.52, 12.22, 9.0], [5.29, 1.02, 10.79], [3.52, 2.04, 11.31], [5.29, 1.02, 12.94], [3.53, 2.04, 13.46], [3.53, 0.0, 15.25], [3.53, 2.04, 17.04], [5.29, 1.02, 17.57], [3.53, 2.04, 19.22], [5.29, 1.02, 19.69], [3.52, 0.01, 21.52], [5.28, 1.05, 23.29], [3.52, 2.04, 23.89], [1.76, 5.09, 6.64], [3.52, 4.07, 7.22], [1.76, 3.05, 9.0], [3.52, 4.07, 10.79], [1.76, 5.09, 11.31], [3.53, 4.07, 12.94], [1.76, 5.09, 13.46], [1.76, 3.05, 15.25], [1.76, 5.09, 17.04], [3.53, 4.07, 17.57], [1.76, 5.09, 19.22], [3.53, 4.08, 19.68], [1.74, 3.05, 21.53], [3.5, 4.04, 23.18], [1.81, 5.08, 23.88], [7.05, 8.15, 6.64], [1.76, 7.13, 7.22], [7.05, 6.11, 9.0], [1.76, 7.13, 10.79], [7.05, 8.15, 11.31], [1.76, 7.13, 12.94], [-0.0, 8.15, 13.46], [-0.0, 6.11, 15.25], [-0.0, 8.15, 17.04], [1.76, 7.13, 17.57], [7.05, 8.14, 19.22], [1.77, 7.13, 19.67], [7.01, 6.1, 21.57], [1.83, 7.06, 23.05], [0.31, 8.22, 23.86], [5.29, 5.09, 6.64], [7.05, 4.07, 7.22], [5.29, 3.05, 9.0], [7.05, 4.07, 10.79], [5.29, 5.09, 11.31], [7.05, 4.07, 12.94], [5.29, 5.09, 13.46], [5.29, 3.05, 15.25], [5.29, 5.09, 17.04], [7.05, 4.07, 17.57], [5.29, 5.09, 19.21], [7.05, 4.07, 19.69], [5.3, 3.06, 21.54], [0.01, 4.06, 23.31], [5.22, 5.09, 24.04], [3.52, 8.15, 6.64], [5.29, 7.13, 7.22], [3.52, 6.11, 9.0], [5.29, 7.13, 10.79], [3.52, 8.15, 11.31], [5.29, 7.13, 12.94], [3.53, 8.15, 13.46], [3.53, 6.11, 15.25], [3.53, 8.15, 17.04], [5.29, 7.13, 17.57], [3.54, 8.15, 19.22], [5.3, 7.12, 19.7], [3.59, 6.11, 21.5], [5.39, 7.25, 23.57], [3.31, 8.22, 23.99], [1.76, 11.2, 6.64], [3.52, 10.18, 7.22], [1.76, 9.16, 9.0], [3.52, 10.18, 10.79], [1.76, 11.2, 11.31], [3.53, 10.18, 12.94], [1.76, 11.2, 13.46], [1.76, 9.16, 15.25], [1.76, 11.2, 17.04], [3.53, 10.18, 17.57], [1.76, 11.21, 19.21], [3.52, 10.19, 19.67], [1.76, 9.19, 21.43], [3.44, 10.16, 23.13], [1.78, 11.18, 23.9], [5.29, 11.2, 6.64], [7.05, 10.18, 7.22], [5.29, 9.16, 9.0], [7.05, 10.18, 10.79], [5.29, 11.2, 11.31], [7.05, 10.18, 12.94], [5.29, 11.2, 13.46], [5.29, 9.16, 15.25], [5.29, 11.2, 17.04], [7.05, 10.18, 17.57], [5.29, 11.19, 19.23], [0.0, 10.18, 19.68], [5.31, 9.13, 21.62], [0.04, 10.2, 23.27], [5.19, 11.19, 24.01], [5.03, 1.95, 50.65], [1.0, 11.64, 50.65], [2.21, 1.95, 50.96], [1.0, 4.47, 50.65], [0.55, 1.94, 48.81], [3.21, 0.36, 48.79], [6.75, 9.63, 48.63], [2.28, 10.08, 48.79], [5.84, 12.11, 48.89], [3.86, 8.05, 48.76], [6.75, 6.48, 48.63], [3.21, 3.53, 48.79], [5.84, 4.0, 48.89], [2.28, 6.03, 48.79], [5.23, 1.95, 46.76], [4.33, 10.58, 46.78], [0.86, 11.68, 46.73], [2.33, 1.95, 46.74], [1.65, 8.05, 46.73], [0.86, 4.43, 46.73], [4.33, 5.53, 46.78], [5.76, 8.06, 46.88], [0.53, 1.94, 44.69], [3.18, 0.42, 44.69], [6.71, 9.59, 44.69], [2.29, 10.09, 44.69], [5.82, 12.13, 44.69], [4.06, 8.05, 44.69], [6.7, 6.53, 44.69], [3.18, 3.48, 44.69], [5.82, 3.98, 44.69], [2.29, 6.02, 44.69], [5.22, 1.94, 42.62], [4.35, 10.58, 42.61], [0.84, 11.65, 42.62], [2.3, 1.95, 42.62], [1.69, 8.05, 42.62], [0.83, 4.47, 42.61], [4.37, 5.54, 42.62], [5.82, 8.06, 42.62], [0.53, 1.94, 40.54], [3.18, 0.42, 40.54], [6.71, 9.59, 40.54], [2.29, 10.09, 40.54], [5.82, 12.13, 40.54], [4.06, 8.05, 40.54], [6.7, 6.53, 40.54], [3.18, 3.48, 40.54], [5.82, 3.98, 40.54], [2.29, 6.02, 40.54], [5.22, 1.94, 38.46], [4.35, 10.58, 38.46], [0.84, 11.65, 38.46], [2.3, 1.95, 38.46], [1.69, 8.05, 38.46], [0.83, 4.47, 38.46], [4.37, 5.54, 38.46], [5.82, 8.06, 38.46], [0.53, 1.94, 36.38], [3.18, 0.42, 36.38], [6.71, 9.59, 36.38], [2.29, 10.09, 36.39], [5.82, 12.13, 36.38], [4.06, 8.05, 36.38], [6.7, 6.53, 36.38], [3.18, 3.48, 36.38], [5.82, 3.98, 36.39], [2.29, 6.02, 36.38], [5.22, 1.94, 34.31], [4.35, 10.58, 34.31], [0.84, 11.65, 34.31], [2.3, 1.95, 34.31], [1.69, 8.05, 34.31], [0.83, 4.47, 34.31], [4.37, 5.54, 34.31], [5.82, 8.06, 34.31], [0.53, 1.94, 32.23], [3.18, 0.42, 32.23], [6.71, 9.59, 32.23], [2.29, 10.09, 32.23], [5.82, 12.13, 32.23], [4.06, 8.05, 32.23], [6.7, 6.53, 32.23], [3.18, 3.48, 32.23], [5.82, 3.98, 32.23], [2.29, 6.02, 32.23], [5.18, 1.94, 30.19], [4.39, 10.52, 30.16], [0.81, 11.61, 30.12], [2.23, 1.93, 30.04], [1.67, 8.04, 30.12], [0.81, 4.49, 30.12], [4.41, 5.6, 30.15], [5.85, 8.07, 30.2], [0.32, 1.93, 28.14], [3.22, 0.34, 28.29], [6.78, 9.63, 28.04], [2.31, 10.1, 28.04], [5.81, 12.13, 28.16], [3.99, 8.04, 28.05], [6.85, 6.34, 27.87], [3.21, 3.52, 28.32], [5.81, 3.94, 28.17], [2.31, 6.01, 28.06], [4.58, 10.64, 26.19], [1.6, 8.18, 26.01], [4.47, 5.39, 26.22], [5.71, 7.95, 26.2]], "relaxed_positions_A": [[7.05, 2.04, 6.64], [1.76, 1.02, 7.22], [7.05, 12.22, 9.0], [1.76, 1.02, 10.79], [7.05, 2.04, 11.31], [1.76, 1.02, 12.94], [0.0, 2.04, 13.46], [0.0, 0.0, 15.25], [0.0, 2.04, 17.04], [1.76, 1.02, 17.57], [7.05, 2.03, 19.2], [1.76, 1.03, 19.71], [7.03, 12.22, 21.55], [1.74, 1.04, 23.32], [7.05, 2.06, 23.87], [3.52, 2.04, 6.64], [5.29, 1.02, 7.22], [3.52, 12.22, 9.0], [5.29, 1.02, 10.79], [3.52, 2.04, 11.31], [5.29, 1.02, 12.94], [3.53, 2.04, 13.46], [3.53, 0.0, 15.25], [3.53, 2.04, 17.04], [5.29, 1.02, 17.57], [3.53, 2.04, 19.2], [5.29, 1.02, 19.71], [3.52, 0.02, 21.5], [5.27, 1.05, 23.34], [3.51, 2.04, 23.86], [1.76, 5.09, 6.64], [3.52, 4.07, 7.22], [1.76, 3.05, 9.0], [3.52, 4.07, 10.79], [1.76, 5.09, 11.31], [3.53, 4.07, 12.94], [1.76, 5.09, 13.46], [1.76, 3.05, 15.25], [1.76, 5.09, 17.04], [3.53, 4.07, 17.57], [1.76, 5.09, 19.19], [3.53, 4.08, 19.7], [1.74, 3.05, 21.51], [3.5, 4.05, 23.2], [1.8, 5.08, 23.85], [7.05, 8.15, 6.64], [1.76, 7.13, 7.22], [7.05, 6.11, 9.0], [1.76, 7.13, 10.79], [7.05, 8.15, 11.31], [1.76, 7.13, 12.94], [0.0, 8.15, 13.46], [0.0, 6.11, 15.25], [0.0, 8.15, 17.04], [1.76, 7.13, 17.57], [7.05, 8.14, 19.2], [1.77, 7.12, 19.69], [7.02, 6.1, 21.54], [1.84, 7.08, 23.07], [0.35, 8.23, 23.82], [5.29, 5.09, 6.64], [7.05, 4.07, 7.22], [5.29, 3.05, 9.0], [7.05, 4.07, 10.79], [5.29, 5.09, 11.31], [7.05, 4.07, 12.94], [5.29, 5.09, 13.46], [5.29, 3.05, 15.25], [5.29, 5.09, 17.04], [7.05, 4.07, 17.57], [5.3, 5.08, 19.19], [7.05, 4.08, 19.72], [5.3, 3.06, 21.53], [-0.0, 4.08, 23.36], [5.2, 5.07, 24.02], [3.52, 8.15, 6.64], [5.29, 7.13, 7.22], [3.52, 6.11, 9.0], [5.29, 7.13, 10.79], [3.52, 8.15, 11.31], [5.29, 7.13, 12.94], [3.53, 8.15, 13.46], [3.53, 6.11, 15.25], [3.53, 8.15, 17.04], [5.29, 7.13, 17.57], [3.54, 8.15, 19.19], [5.3, 7.12, 19.73], [3.58, 6.1, 21.47], [5.38, 7.29, 23.69], [3.34, 8.22, 23.92], [1.76, 11.2, 6.64], [3.52, 10.18, 7.22], [1.76, 9.16, 9.0], [3.52, 10.18, 10.79], [1.76, 11.2, 11.31], [3.53, 10.18, 12.94], [1.76, 11.2, 13.46], [1.76, 9.16, 15.25], [1.76, 11.2, 17.04], [3.53, 10.18, 17.57], [1.76, 11.22, 19.19], [3.53, 10.19, 19.69], [1.77, 9.19, 21.42], [3.45, 10.17, 23.15], [1.77, 11.19, 23.86], [5.29, 11.2, 6.64], [7.05, 10.18, 7.22], [5.29, 9.16, 9.0], [7.05, 10.18, 10.79], [5.29, 11.2, 11.31], [7.05, 10.18, 12.94], [5.29, 11.2, 13.46], [5.29, 9.16, 15.25], [5.29, 11.2, 17.04], [7.05, 10.18, 17.57], [5.29, 11.2, 19.2], [0.0, 10.18, 19.71], [5.31, 9.15, 21.59], [0.03, 10.2, 23.31], [5.18, 11.21, 23.99], [5.03, 1.94, 50.62], [1.01, 11.63, 50.62], [2.21, 1.94, 50.93], [1.0, 4.46, 50.62], [0.55, 1.93, 48.78], [3.21, 0.35, 48.76], [6.75, 9.62, 48.6], [2.28, 10.07, 48.76], [5.84, 12.1, 48.86], [3.86, 8.04, 48.73], [6.75, 6.47, 48.6], [3.21, 3.52, 48.76], [5.84, 3.99, 48.86], [2.28, 6.02, 48.76], [5.23, 1.94, 46.73], [4.34, 10.57, 46.75], [0.86, 11.67, 46.7], [2.33, 1.94, 46.71], [1.66, 8.04, 46.7], [0.86, 4.42, 46.7], [4.34, 5.52, 46.75], [5.76, 8.05, 46.85], [0.53, 1.93, 44.66], [3.18, 0.41, 44.66], [6.71, 9.58, 44.66], [2.3, 10.08, 44.66], [5.82, 12.12, 44.66], [4.06, 8.04, 44.66], [6.71, 6.52, 44.66], [3.18, 3.47, 44.66], [5.82, 3.97, 44.66], [2.3, 6.01, 44.66], [5.22, 1.93, 42.59], [4.35, 10.57, 42.58], [0.84, 11.64, 42.58], [2.3, 1.94, 42.58], [1.69, 8.04, 42.59], [0.83, 4.46, 42.58], [4.37, 5.53, 42.58], [5.82, 8.05, 42.58], [0.53, 1.93, 40.51], [3.18, 0.41, 40.51], [6.71, 9.58, 40.51], [2.3, 10.08, 40.51], [5.82, 12.12, 40.51], [4.06, 8.04, 40.51], [6.71, 6.52, 40.51], [3.18, 3.47, 40.51], [5.82, 3.97, 40.51], [2.3, 6.01, 40.51], [5.22, 1.93, 38.43], [4.35, 10.57, 38.43], [0.84, 11.64, 38.43], [2.3, 1.94, 38.43], [1.69, 8.04, 38.43], [0.83, 4.46, 38.43], [4.37, 5.53, 38.43], [5.82, 8.05, 38.43], [0.53, 1.93, 36.35], [3.18, 0.41, 36.35], [6.71, 9.58, 36.35], [2.3, 10.08, 36.36], [5.82, 12.12, 36.35], [4.06, 8.04, 36.35], [6.71, 6.52, 36.35], [3.18, 3.47, 36.35], [5.82, 3.97, 36.36], [2.3, 6.01, 36.35], [5.22, 1.93, 34.28], [4.35, 10.57, 34.28], [0.84, 11.64, 34.28], [2.3, 1.94, 34.28], [1.69, 8.04, 34.28], [0.83, 4.46, 34.28], [4.37, 5.53, 34.28], [5.82, 8.05, 34.28], [0.53, 1.93, 32.2], [3.18, 0.41, 32.2], [6.71, 9.58, 32.2], [2.3, 10.08, 32.2], [5.82, 12.12, 32.2], [4.06, 8.04, 32.2], [6.71, 6.52, 32.2], [3.18, 3.47, 32.2], [5.82, 3.97, 32.2], [2.3, 6.01, 32.2], [5.19, 1.93, 30.15], [4.39, 10.53, 30.14], [0.82, 11.63, 30.11], [2.25, 1.92, 30.06], [1.67, 8.03, 30.11], [0.82, 4.45, 30.11], [4.4, 5.57, 30.14], [5.85, 8.05, 30.14], [0.39, 1.93, 28.13], [3.21, 0.37, 28.24], [6.77, 9.66, 28.12], [2.31, 10.1, 28.0], [5.82, 12.14, 28.1], [4.0, 8.04, 28.08], [6.79, 6.37, 27.99], [3.2, 3.49, 28.28], [5.82, 3.92, 28.12], [2.3, 6.0, 28.02], [4.57, 10.62, 26.22], [1.55, 8.12, 26.1], [4.45, 5.39, 26.26], [5.68, 7.96, 26.16]], "largest_force_eV_per_A": 0.026}, "notes_on_the_results": {"warnings": ["CaAgP's bare levels, and so the dipole, are those of its partly filled plane, and may be far from a real surface's. So may the line-up, where the crystals hardly bond.", "In r²SCAN's narrower gaps the two crystals' bands overlap, so charge that passes between them may make the offsets too small."]}, "run_times": ["structure search with the learned potential PET-MAD and D3 (228 atoms): 260 s on 16 vCPUs (Intel Xeon).", "r²SCAN+rVV10 potentials and edges of a bulk crystal in our DFT code, 2 runs (9 to 10 atoms): 7 s each on 16 vCPUs (AMD EPYC, Intel Xeon).", "HSE06 band edges of a bulk crystal in our DFT code, 2 runs (9 to 10 atoms): 9 to 10 s each on 16 vCPUs (AMD EPYC).", "r²SCAN+rVV10 relaxation of a slab in our DFT code, 3 runs (108 to 228 atoms): 89 to 797 s each on 16 vCPUs (AMD EPYC, Intel Xeon).", "r²SCAN+rVV10 single point of a slab in our DFT code, 3 runs (108 to 228 atoms): 118 to 601 s each on 16 vCPUs (Intel Xeon)."]}